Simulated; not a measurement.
{"formula": "Y2GeWO8", "space_group": "I-4", "property": "orbital make-up of the electronic states", "method": {"name": "r²SCAN, with Löwdin's projections of the states", "program": "our DFT code", "known_error": "In our tests on 61 crystals, our DFT code and VASP agreed within 0.05 eV on a centre and 1 point on a share nine times in ten, but another choice of orbitals often changes a share by 10 to 60% of itself, and typically moves a centre by 0.1 eV, or by 0.3 for an early metal's d and 0.7 for a metal's p."}, "notes": ["Our DFT code projects the states on free atoms' orbitals, made orthogonal by Löwdin's method, and our own script averages over energy, so counts and shares are approximate.", "A shell's centre is the mean energy of the middle 80% of its filled states, over all its element's atoms, and its marks are the means around their 10% and 90% points. Its count includes its share of the bonds, so a formally empty shell has one too.", "What a shell has below the lowest energy that is counted, as in the 2s bands of N, O and F, is left out, so its count can be short.", "Energies are from the valence-band top, and states are counted down to −12 eV, or −17 for Ge 4s. A shell may have gaps between its marks, so its centre is a mean and needn't be a level. Weight in a distant band can pull a mark far out, and the centre too.", "The shares of the highest filled and the lowest empty state are means over any states that are degenerate with them. Those within 0.3 eV can differ, since a flatter band nearby can outweigh that state.", "The rest of the states lies in shells that aren't named, such as most elements' outer s, or in no orbital, as between the atoms. Most metals' empty p shells aren't projected on, so their neighbours' counts and shares take in part of that weight.", "The d shell of Y is wide enough to take in part of the neighbours' states, so its weight in the filled states can be too high.", "These states are calculated without spin–orbit coupling, which would split W 5d.", "The remaining notes are on the crystal's structure and ground state.", "In a wide-gap oxide of Ti, V, Nb, Ta, Mo or W, the gap in r²SCAN is typically 0 to 15% below the measured edge of absorption, by our tests."], "values": {"filled_shells": {"Y 4d": {"electrons_per_atom": 1.1, "centre_eV": -3.0, "lower_mark_eV": -5.3, "upper_mark_eV": -0.8}, "Ge 4s": {"electrons_per_atom": 0.6, "centre_eV": -6.25, "lower_mark_eV": -6.5, "upper_mark_eV": -4.7}, "Ge 4p": {"electrons_per_atom": 0.9, "centre_eV": -3.36, "lower_mark_eV": -5.0, "upper_mark_eV": -2.0}, "W 5d": {"electrons_per_atom": 3.1, "centre_eV": -4.74, "lower_mark_eV": -5.3, "upper_mark_eV": -3.1}, "O 2p": {"electrons_per_atom": 4.9, "centre_eV": -2.38, "lower_mark_eV": -5.0, "upper_mark_eV": -0.4}}, "shares_within_0.3_eV_of_the_valence_band_top_percent": {"O 2p": 96, "Y 4d": 1, "the rest": 2}, "shares_within_0.3_eV_of_the_conduction_band_bottom_percent": {"W 5d": 61, "O 2p": 27, "Y 4d": 6, "the rest": 4}, "shares_of_the_highest_filled_state_percent": {"O 2p": 98, "Y 4d": 1, "the rest": 1}, "shares_of_the_lowest_empty_state_percent": {"W 5d": 62, "O 2p": 24, "Y 4d": 11, "the rest": 2}}, "structure": {"cell": {"a": 5.099, "c": 11.02}, "sites": [["Y", "2a", 0, 0, 0], ["Y", "2c", 0, 0.5, 0.25], ["Ge", "2b", 0, 0, 0.5], ["W", "2d", 0, 0.5, 0.75], ["O", "8g", 0.1576, 0.2408, 0.8326], ["O", "8g", 0.17, 0.7608, 0.4126]], "relaxed_in": "r²SCAN", "starting_structure": "a guess, made by putting other elements into another crystal's structure, and relaxing or resizing it with learned potentials"}, "ground_state": {"method": "r²SCAN", "program": "our DFT code", "energy_above_hull_meV_per_atom": 0, "magnetic_order": "none"}, "run_times": {"this_property": ["Our DFT code, r²SCAN single point with density of states (12 atoms, 6×6×6 k-mesh, 12×12×12 k-mesh for the density of states): 21 s on 16 vCPUs (AMD EPYC)."]}}